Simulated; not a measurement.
{"property": "nucleation of a metal on a surface: a small cluster, flat against heaped", "metal": "Ta", "atoms": 5, "substrate": "bare β-Si₃N₄(0001)", "series": ["Ta clusters on bare β-Si₃N₄(0001), by the number of atoms", "Clusters of 5 atoms on bare β-Si₃N₄(0001), by the metal", "Clusters of 5 Ta atoms, by the substrate"], "slab": "The slab was cut from the bulk crystal, with five atomic planes. Its lowest layers are held at the bulk's places, and their cut bonds are capped with H. Its top was annealed with the learned potential PET-MAD-S 1.6, and r²SCAN+rVV10 then chose among several forms. Its cell has 123 atoms. This is the cleaved face, whose threefold Si and twofold N atoms have states in the gap. The crystal's own narrow channels run straight through the slab, to its held back. So a structure in which the slab's atoms have moved far can count some of that gain as binding.", "method": "Plane-wave PAW DFT, with a dipole correction, a 2×2 k-mesh and 0.03 eV of Gaussian smearing, from which the energies are extrapolated to none. r²SCAN+rVV10 (cutoff 510 eV) chose the structures. PBEsol (510 eV) and rev-vdW-DF2 (510 eV) relaxed those again wherever they give a value, with no wider search. All are on r²SCAN+rVV10's lattice. In the DFT code each final energy had a search for lower electronic states with collinear spins, which doesn't try every magnetic order. There is no spin–orbit, zero-point or thermal term, and no vibrations were calculated. The free atom is in each method's lowest state, which needn't be the real atom's.", "search": "The learned potentials PET-MAD-S v1.6.0 and PET-OMat-S v1.0.0 (with D3) and a third one relaxed 470 random, grown and altered starts, and any that split or came within 4.3 Å of its periodic image was dropped. r²SCAN+rVV10 at 450 eV on a 1×1 k-mesh shifted off Γ began to relax 25 of their low structures, and went on with 4, of which 3 had the full settings. A potential also chose some of the relaxations' steps, but every structure here ends on DFT's own forces (at most 0.06 eV/Å, or 0.08 in the other relaxed methods).", "definitions": "A cluster is heaped if an atom sits on top of others, or stands over 1.2 Å above one and clearly further from the slab, so an upright one counts. Any other is called flat, and can be tilted, puckered or even three-dimensional. Either may be a saddle. One under which a bond of the slab has parted counts apart, as reacted. Reactions, alloying and defects weren't searched for. But for their difference, the energies are of the lower of flat and heaped, and a positive binding is a gain.", "known_errors": "This method missed our own marks against measurements. In r²SCAN+rVV10, dimers' binding on metals had a median error of 47% (0.09 eV; always guessing the measured median gives 34%), too strong in 6 of 14, with the right sign in 10 of 11 changes over 0.1 eV. Lone atoms' binding, nearly all on metals, had a median error of 26% (0.53 eV; always guessing the measured median gives 15%), too strong in 21 of 26, with the right sign in 48 of 62 changes over 0.1 eV. Whether the flat cluster of six is the lower gave the observed wetting in 50 of 59 pairs, and wrongly said 'wets' in 9 and 'does not wet' in 0, while guessing that metals alone are wetted gets 50. No nitride, silica or passivated face was among these. A search of twice the effort from another seed, on 25 random pairs of this sort, ended over 0.1 eV lower for 8 of 129 structures and as much higher for 1 (by at most 1.2 eV, or 11% of that one's binding against free atoms). It found 6 forms that the first hadn't, and missed 3. With a denser mesh (and a metal one layer thicker) or a wider sheet, the binding per atom of 12 clusters of four against free atoms moved by at most 0.09 eV (2%). Heaped less flat moved by at most 0.11 eV (10% of its mean size), but for one case whose new search missed the lowest heap, by 2.0 eV.", "doubts": ["Some of these results are doubtful; see the notes after them."], "note": "Its flat form's atoms differ in height by 1.1 Å, so that form isn't a level layer.", "energies_eV": {"heaped less flat, for the whole cluster (positive if flat is lower)": {"r²SCAN+rVV10": 1.51}, "binding per atom, against lone adatoms": {"r²SCAN+rVV10": -0.83}, "binding of the last atom, against a lone adatom": {"r²SCAN+rVV10": -1.42}, "energy per atom over the bulk metal": {"r²SCAN+rVV10": 0.79}, "binding per atom, against free atoms": {"r²SCAN+rVV10": 7.51}, "binding against two clusters, of 3 and 2 atoms": {"r²SCAN+rVV10": -0.74}}, "changes_of_form": ["In PBEsol the flat cluster reacted with the surface.", "In rev-vdW-DF2 the flat cluster reacted with the surface.", "In PBEsol the heaped cluster reacted with the surface."], "reacted_over_the_lowest_intact_in_r²SCAN+rVV10_eV": -0.56, "structures_in_r²SCAN+rVV10": {"surface_cell_ang": [[13.16, 0.0], [-6.58, 11.4]], "flat": {"shape": "three-dimensional", "raised_atoms": 0, "distances_between_neighbours_ang": [2.47, 2.69, 2.75, 3.1, 3.47], "each_atom's_nearest_in_the_slab_ang": ["N 2.00, N 2.06", "N 2.05", "N 2.19, N 2.20, N 2.25", "N 2.06, N 2.11, N 2.13", "N 1.95"], "heights_over_the_clean_slab's_highest_atom_but_H_ang": [0.62, 1.42, 0.5, 0.33, 1.36], "largest_move_of_a_slab_atom_but_H_ang": 0.58, "bader_charge_e": 5.37, "atoms'_Hirshfeld_moments_muB": [1.3, 0.8, -0.3, -1.0, 0.7], "moment_of_the_cell_muB": 1.0, "highest_filled_and_lowest_empty_level_on_the_mesh_from_the_vacuum_eV": [-4.26, -3.68], "binding_within_the_cluster_lifted_off_and_frozen_eV": 10.94, "binding_of_that_frozen_cluster_to_the_slab_eV": 26.64, "distance_to_its_periodic_image_ang": 7.1, "atoms_from_its_middle_ang": ["Ta -4.02 0.83 -0.22", "Ta -1.41 0.46 0.58", "Ta 1.01 -0.29 -0.35", "Ta 3.14 -3.01 -0.52", "Ta 1.27 2.01 0.51"], "nearest_slab_atoms_ang": ["N 1.09 2.98 -1.18", "N -3.65 2.57 -1.14", "N -1.02 -0.50 -1.18", "N -5.30 -0.50 -1.13", "N 2.86 -1.09 -1.19", "N 1.63 -4.32 -1.19", "N 4.80 -4.19 -1.15", "N 0.98 0.51 -2.45", "Si -6.34 0.95 -1.12", "Si 4.68 -1.06 -1.01", "Si 1.98 -0.94 -2.69", "Si -1.89 2.52 -1.01", "Si 0.52 -2.96 -1.04", "Si -2.29 -1.73 -0.93", "Si -0.77 0.36 -2.64", "N 0.84 -2.20 -2.64", "Si 0.46 4.57 -1.02", "N 5.12 -1.80 -2.57", "Si 1.65 2.15 -2.57", "N -5.82 1.69 -2.63", "Si 4.08 2.01 -0.96", "Si 4.42 -5.80 -1.41", "Si -4.67 2.97 -2.50", "Si 5.73 -3.40 -2.49"]}, "heaped": {"shape": "three-dimensional", "raised_atoms": 4, "distances_between_neighbours_ang": [2.47, 2.56, 2.59, 2.64, 2.72, 2.82, 2.85, 3.02, 3.15], "each_atom's_nearest_in_the_slab_ang": ["N 2.31, N 2.31, N 2.38, N 2.41, N 2.45, N 2.46", "N 2.13", "N 2.12", "N 2.13", "Si 3.96"], "heights_over_the_clean_slab's_highest_atom_but_H_ang": [-0.83, 1.45, 1.48, 1.42, 3.42], "largest_move_of_a_slab_atom_but_H_ang": 0.61, "bader_charge_e": 3.42, "atoms'_Hirshfeld_moments_muB": [-0.1, -0.7, -0.4, -0.3, -1.3], "moment_of_the_cell_muB": -3.0, "highest_filled_and_lowest_empty_level_on_the_mesh_from_the_vacuum_eV": [-3.78, -3.22], "binding_within_the_cluster_lifted_off_and_frozen_eV": 20.38, "binding_of_that_frozen_cluster_to_the_slab_eV": 15.68, "distance_to_its_periodic_image_ang": 10.5, "atoms_from_its_middle_ang": ["Ta 0.26 0.15 -2.22", "Ta -0.71 1.55 0.06", "Ta -0.60 -1.60 0.09", "Ta 1.52 -0.02 0.03", "Ta -0.47 -0.08 2.03"], "nearest_slab_atoms_ang": ["N -1.60 -1.12 -1.71", "N 2.35 -0.87 -1.73", "N 0.05 2.40 -1.74", "N 2.12 1.44 -3.07", "N 0.45 -2.13 -3.07", "N -1.83 1.11 -3.10", "Si -2.36 0.44 -1.42", "Si 1.35 -2.29 -1.44", "Si 1.76 2.22 -1.35", "Si 3.00 -0.09 -3.09", "Si -0.94 2.62 -3.11", "Si -1.31 -2.12 -3.08", "N 0.03 2.54 -4.56", "N 2.44 -0.88 -4.56", "N -1.72 -1.26 -4.56"]}, "reacted": {"shape": "three-dimensional", "distances_between_neighbours_ang": [2.57, 2.68, 3.06, 3.18, 3.5], "each_atom's_nearest_in_the_slab_ang": ["N 1.82, N 1.99", "N 2.03", "N 2.16, N 2.22, N 2.26", "N 1.89", "N 2.05, N 2.11, N 2.12"], "heights_over_the_clean_slab's_highest_atom_but_H_ang": [0.51, 1.43, 0.49, 1.28, 0.32], "slab_bonds_parted": {"N–Si": 1, "Si–Si": 1}, "largest_move_of_a_slab_atom_but_H_ang": 1.32, "bader_charge_e": 5.96, "atoms'_Hirshfeld_moments_muB": [0.5, 0.9, 0.2, 0.1, 1.0], "moment_of_the_cell_muB": 3.0, "highest_filled_and_lowest_empty_level_on_the_mesh_from_the_vacuum_eV": [-4.11, -3.69], "distance_to_its_periodic_image_ang": 6.9, "atoms_from_its_middle_ang": ["Ta -4.24 0.90 -0.30", "Ta -1.37 0.40 0.62", "Ta 1.03 -0.34 -0.32", "Ta 1.33 2.08 0.48", "Ta 3.27 -3.03 -0.48"], "nearest_slab_atoms_ang": ["N -4.94 -0.59 -1.09", "N 1.08 2.91 -1.21", "N -3.55 2.54 -1.19", "N -0.96 -0.50 -1.16", "N 2.94 -1.11 -1.14", "N 4.90 -4.21 -1.12", "N 1.75 -4.36 -1.13", "N 1.06 0.45 -2.43", "Si 4.78 -1.04 -0.95", "Si -6.65 1.65 -0.97", "Si 2.08 -0.97 -2.65", "Si -1.80 2.49 -0.97", "Si 0.64 -3.01 -0.98", "Si -2.18 -1.78 -0.85", "N -5.72 1.69 -2.52", "Si 0.63 4.59 -0.77", "Si -0.69 0.33 -2.62", "N 0.95 -2.24 -2.59", "Si 3.97 1.97 -0.90", "Si -4.54 2.97 -2.52", "Si 1.67 2.11 -2.58", "N 5.23 -1.80 -2.51", "Si 4.53 -5.84 -1.37", "Si 5.83 -3.42 -2.44", "Si -4.82 -1.65 -2.41"]}}, "lone_adatom": {"binding_against_the_free_atom_eV": {"r²SCAN+rVV10": 8.34, "PBEsol": 8.95, "rev-vdW-DF2": 8.31}, "in_r²SCAN+rVV10": {"each_atom's_nearest_in_the_slab_ang": ["N 2.03, N 2.03, N 2.17"], "heights_over_the_clean_slab's_highest_atom_but_H_ang": [0.36], "largest_move_of_a_slab_atom_but_H_ang": 0.53, "bader_charge_e": 1.85, "atoms'_Hirshfeld_moments_muB": [1.0], "moment_of_the_cell_muB": 1.0, "highest_filled_and_lowest_empty_level_on_the_mesh_from_the_vacuum_eV": [-5.38, -4.03]}}, "free_atom's_unpaired_electrons": {"r²SCAN+rVV10": 3.0, "PBEsol": 3.0, "rev-vdW-DF2": 3.0, "HSE06+D3(BJ)": 3.0}, "bulk_metal_cohesive_energy_eV": {"r²SCAN+rVV10": 8.3, "PBEsol": 8.93, "rev-vdW-DF2": 8.26}, "clean_slab_in_r²SCAN+rVV10": {"band_edges_from_the_vacuum_on_a_3x3_mesh_through_Gamma_eV": [-6.19, -3.34]}, "other_runs": "Those of the lone adatom, the clean slab and the other references are in this pair's record of two atoms, and each smaller cluster's in its own.", "notes_on_the_results": {"doubts": ["An atom of the heaped cluster of 4 lies 0.9 Å below the slab's highest atom but H, and so in the surface or a hollow of it.", "An atom of the heaped cluster lies 0.8 Å below the slab's highest atom but H, and so in the surface or a hollow of it.", "The lone adatom is only metastable. A separate search found one that stretches or opens a bond of the surface, and is more strongly bound by 0.45 eV in PBEsol (5% of its binding), 0.40 eV in r²SCAN+rVV10 (5% of its binding) and 0.40 eV in rev-vdW-DF2 (5% of its binding).", "With 3, 4 and 5 Ta a reacted structure lies lower in r²SCAN+rVV10, so the intact ones that the energies use are only metastable."]}, "run_times": ["relaxations with a learned potential, and not DFT, 5 runs (128 atoms): 1 to 24 s each on one shared H100.", "search for a cluster's structures on the learned potential PET-MAD-S v1.6.0 (128 atoms): 1,198 s on 8 vCPUs (AMD EPYC).", "search for a cluster's structures on the learned potential PET-OMat-S v1.0.0 (128 atoms): 948 s on 8 vCPUs (AMD EPYC).", "r²SCAN+rVV10 points of a first look at a cluster, in the DFT code, 12 runs (128 atoms): 195 to 1,191 s each on 8 vCPUs (AMD EPYC, AMD EPYC 9755, Intel Xeon).", "r²SCAN+rVV10 points of a first look at a cluster (first steps chosen on PET-MAD-S v1.6.0, corrected to them), in the DFT code, 7 runs (128 atoms): 460 to 1,145 s each on 8 vCPUs (AMD EPYC, AMD EPYC 9755, Intel Xeon).", "r²SCAN+rVV10 points of a first look at a cluster (first steps chosen on PET-OMat-S v1.0.0, corrected to them), in the DFT code, 6 runs (128 atoms): 458 to 821 s each on 8 vCPUs (AMD EPYC, AMD EPYC 9755, Intel Xeon).", "r²SCAN+rVV10 points that relax a cluster (first steps chosen on PET-MAD-S v1.6.0, corrected to them), in the DFT code, 2 runs (128 atoms): 292 to 592 s each on 8 vCPUs (AMD EPYC 9755).", "r²SCAN+rVV10 points that relax a cluster (first steps chosen on PET-OMat-S v1.0.0, corrected to them), in the DFT code, 2 runs (128 atoms): 220 to 396 s each on 8 vCPUs (AMD EPYC 9755).", "r²SCAN+rVV10 points that relax a cluster, with the search for lower states (first steps chosen on PET-MAD-S v1.6.0, corrected to them), in the DFT code, 2 runs (128 atoms): 1,572 to 2,960 s each on 16 vCPUs (AMD EPYC, Intel Xeon).", "r²SCAN+rVV10 points that relax a cluster, with the search for lower states (first steps chosen on PET-OMat-S v1.0.0, corrected to them), in the DFT code (128 atoms): 704 s on 16 vCPUs (Intel Xeon).", "PBEsol points that relax a cluster, with the search for lower states (first steps chosen on PET-MAD-S v1.6.0, corrected to them), in the DFT code, 2 runs (128 atoms): 279 to 806 s each on 16 vCPUs (AMD EPYC).", "rev-vdW-DF2 points that relax a cluster, with the search for lower states (first steps chosen on PET-MAD-S v1.6.0, corrected to them), in the DFT code, 2 runs (128 atoms): 407 to 482 s each on 16 vCPUs (AMD EPYC, Intel Xeon).", "r²SCAN+rVV10 single points of a cluster lifted off its slab, with the search for lower states, in the DFT code, 2 runs (5 atoms): 381 to 2,367 s each on 8 vCPUs (AMD EPYC)."]}